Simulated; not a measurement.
{"material": "P3m1 CuScS₂(11-20) on P4/nmm LaCuOS(001)", "family": "junctions of semiconductors and insulators", "design": {"substrate": "LaCuOS", "film": "CuScS2", "fit": 1}, "method": "One abrupt interface between two stoichiometric slabs in vacuum, at 0 K, with the film strained to the substrate. Indices are on the axes of each space group's standard setting. Each crystal was relaxed beforehand in r²SCAN+rVV10 in VASP. The learned potential PET-MAD ranked its faces and endings, and with D3 chose the arrangement, and but for magnetic metals and some other magnets set the film's thinning and inner displacements and each slab's far face, which DFT holds as they are. r²SCAN+rVV10 in our DFT code (PAW, 480 eV, dipole correction) relaxed up to 6 Å on each side of the interface, and the same atoms of each slab alone, for up to three pairs of endings. The values are those of the pair with the highest work of separation less the cost of its two cuts, which is the potential's less what the bare slabs gain in DFT. Band edges are those of the unstrained bulk crystals in HSE06, plus any spin–orbit shift from r²SCAN in VASP, lined up by the atoms' potentials in each slab's middle, and followed to the interface along any field there.", "check_against_measurements": {"summary": "The valence offsets were compared with published measurements on 103 pairs, whatever face was measured, and the conduction offsets on 40, many of them derived from measured gaps. They were 0.91 and 0.93 eV off (root mean square). Half of the valence offsets were within 0.38 eV, but 19 missed by over 1 eV, and the worst by 3.9 eV. Sorted afterwards, those with a face that is said to be made neutral by a partly filled plane, or with a warning of a field, did no better than predicting no change, and those with a gap of over 6 eV were about 1.2 eV off. The work and the dipole are unchecked. About a fifth of the library was added after this comparison: most of its magnets, ordered alloys and semimetals, every crystal of over 24 atoms, and those with Pr, Nd or a noble gas.", "properties": {"valence offset": {"bar": "missed, with a mean error in a change of 0.92 eV, against a bar of 0.35 and 1.76 for predicting no change", "least_change_taken_as_resolved": "0.95 eV"}, "conduction offset": {"bar": "missed, with a mean error in a change of 0.70 eV, against a bar of 0.35 and 1.42 for predicting no change", "least_change_taken_as_resolved": "0.95 eV"}}}, "warnings": ["Nothing tests how far the two crystals would react in time, or whether this interface could be grown. Other faces, endings or oxygen contents can give very different values."], "caution": "Some of these results are doubtful; see the notes after them.", "substrate": {"formula": "LaCuOS", "space_group": "P4/nmm", "lattice_lengths_A": [3.965, 3.965, 8.464], "face": "(001)", "cells_in_the_ending": 1, "outer_planes_before_relaxing": "Cu, S at 1.3 Å, La at 3.0 Å (the cut goes through a plane of Cu₂, and leaves it partly filled, with Cu)", "on_the_relaxed_bare_face": "each element's outermost atom lies at a depth of 0.0 Å for Cu, 0.8 Å for S, 2.5 Å for La and 3.8 Å for O", "hse06_gap_eV": 2.86, "r2scan_rvv10_gap_without_spin_orbit_coupling_eV": 1.91, "spin_orbit_coupling_included": true, "bare_ionisation_energy_eV": 5.01, "bare_electron_affinity_eV": 2.16}, "film": {"formula": "CuScS2", "space_group": "P3m1", "lattice_lengths_A": [3.725, 3.725, 5.982], "face": "(11-20)", "cells_in_the_ending": 1, "outer_planes_before_relaxing": "CuScS₂, CuScS₂ at 1.9 Å", "on_the_relaxed_bare_face": "each element's outermost atom lies at a depth of 0.0 Å for S, 0.4 Å for Sc and 0.6 Å for Cu", "note": "The lattice lengths are the unstrained crystal's, and the bare levels the strained film's.", "hse06_gap_eV": 1.85, "r2scan_rvv10_gap_without_spin_orbit_coupling_eV": 1.05, "spin_orbit_coupling_included": true, "bare_ionisation_energy_eV": 5.37, "bare_electron_affinity_eV": 3.52}, "fit": "2 cells of CuScS₂(11-20) on 5 of LaCuOS(001), with [1-10-1] along [120], in 78.6 Å² and 216 atoms; the film is strained by +4.8% and −2.8% in the plane and −0.4% along its normal", "values": {"valence_offset_eV": -0.07, "conduction_offset_eV": -1.08, "work_of_separation_J_per_m2": 1.13, "shortest_distance_across_A": 2.22, "interface_dipole_eV": 0.28, "alignment": "between types I and II, as the two valence edges are nearly level"}, "standard_errors": {}, "definitions": {"valence_offset_eV": "The film's valence edge less the substrate's.", "conduction_offset_eV": "The film's conduction edge less the substrate's.", "work_of_separation_J_per_m2": "The energy to part the interface into two relaxed slabs, with the film still strained.", "shortest_distance_across_A": "The shortest distance between an atom of the substrate and one of the film.", "interface_dipole_eV": "How far joining raises the film's levels against the substrate's, from where a common vacuum level puts them."}, "search": ["the learned potential PET-MAD, with D3's dispersion, relaxed 32 placings, and has a work of separation of 1.24 J/m² for this one", "LaCuOS ends, before relaxing and in one cell of its face, in Cu, S at 1.3 Å, La at 3.0 Å (the cut goes through a plane of Cu₂, and leaves it partly filled, with Cu)", "CuScS₂ ends, before relaxing and in one cell of its face, in CuScS₂, CuScS₂ at 1.9 Å"], "other_endings": [], "bonding": "shortest distance across 2.22 Å (S–Cu, the film's atom first); contacts within 1.17 times their covalent radii and 0.7 Å of both atoms' shortest: S–Cu 6.4 per nm² at 2.22–2.30 Å, Sc–S 2.5 per nm² at 2.60–2.73 Å, Cu–Cu 2.5 per nm² at 2.63–2.67 Å, Sc–Cu 2.5 per nm² at 2.74–2.79 Å", "structure": {"cell_A": [[3.965, 7.929, 0.0], [-7.929, 3.965, 0.0], [0.0, 0.0, 60.48]], "symbols": "Cu S La O O La S Cu Cu S La O O La S Cu Cu S La O O La S Cu Cu S La O O La S Cu Cu S La O O La S Cu Cu S La O O La S Cu Cu S La O O La S Cu Cu S La O O La S Cu Cu S La O O La S Cu Cu S La O O La S Cu Cu S La O O La S Cu Cu S La O O La S Cu Cu S La O O La S Cu Cu S La O O La S Cu Cu S La O O La S Cu Cu Sc S S Cu Sc S S Cu Sc S S Cu Sc S S Cu Sc S S Cu Sc S S Cu Sc S S Cu Sc S S Cu Sc S S Cu Sc S S Cu Sc S S Cu Sc S S Cu Sc S S Cu Sc S S Cu Sc S S Cu Sc S S Cu Sc S S Cu Sc S S Cu Sc S S Cu Sc S S Cu Sc S S Cu Sc S S Cu Sc S S Cu Sc S S", "substrate_atoms": 120, "positions_from_the_learned_potential_A": [[-3.97, 3.95, 6.75], [-3.96, 5.94, 7.54], [-1.98, 3.97, 9.29], [-3.96, 3.96, 10.53], [-1.98, 5.95, 10.55], [-3.96, 5.95, 11.81], [-1.98, 3.96, 13.4], [-3.96, 3.96, 14.75], [-1.98, 5.95, 14.75], [-3.96, 5.95, 16.1], [-1.98, 3.96, 17.71], [-3.96, 3.96, 18.98], [-1.98, 5.95, 18.98], [-3.96, 5.95, 20.25], [-1.98, 3.96, 21.87], [-3.96, 3.96, 23.21], [-1.98, 5.95, 23.21], [-3.96, 5.95, 24.56], [-2.0, 3.96, 26.19], [-3.95, 3.97, 27.45], [-1.99, 5.94, 27.48], [-4.0, 5.96, 28.73], [-2.17, 4.07, 30.92], [-1.73, 6.23, 31.37], [-3.97, 7.92, 6.75], [-3.96, 9.9, 7.54], [-1.98, 7.93, 9.29], [-3.96, 7.93, 10.53], [-1.98, 9.91, 10.55], [-3.96, 9.91, 11.81], [-1.98, 7.93, 13.4], [-3.96, 7.93, 14.75], [-1.98, 9.91, 14.75], [-3.96, 9.91, 16.1], [-1.98, 7.93, 17.71], [-3.96, 7.93, 18.98], [-1.98, 9.91, 18.98], [-3.96, 9.91, 20.25], [-1.98, 7.93, 21.87], [-3.96, 7.93, 23.21], [-1.98, 9.91, 23.21], [-3.96, 9.91, 24.56], [-1.99, 7.92, 26.2], [-3.97, 7.93, 27.41], [-1.97, 9.91, 27.41], [-3.94, 9.9, 28.71], [-1.93, 8.08, 30.18], [-1.82, 9.98, 31.36], [3.96, 7.92, 6.75], [0.0, 1.97, 7.54], [-5.94, 3.97, 9.29], [-7.93, 3.96, 10.53], [-5.95, 5.95, 10.55], [0.0, 1.98, 11.81], [-5.95, 3.96, 13.4], [0.0, 0.0, 14.75], [-5.95, 5.95, 14.75], [0.0, 1.98, 16.1], [-5.95, 3.96, 17.71], [0.0, 0.0, 18.98], [-5.95, 5.95, 18.98], [0.0, 1.98, 20.25], [-5.95, 3.96, 21.87], [0.0, 0.0, 23.21], [-5.95, 5.95, 23.21], [0.0, 1.98, 24.56], [-5.94, 3.95, 26.17], [3.95, 7.92, 27.4], [-5.95, 5.94, 27.39], [0.03, 1.95, 28.66], [-5.99, 3.97, 30.17], [-6.44, 5.84, 31.38], [-0.01, 3.95, 6.75], [0.0, 5.94, 7.54], [-5.94, 7.93, 9.29], [0.0, 3.96, 10.53], [1.98, 5.95, 10.55], [0.0, 5.95, 11.81], [1.98, 3.96, 13.4], [0.0, 3.96, 14.75], [1.98, 5.95, 14.75], [0.0, 5.95, 16.1], [1.98, 3.96, 17.71], [0.0, 3.96, 18.98], [1.98, 5.95, 18.98], [0.0, 5.95, 20.25], [1.98, 3.96, 21.87], [0.0, 3.96, 23.21], [1.98, 5.95, 23.21], [0.0, 5.95, 24.56], [1.98, 3.97, 26.18], [-0.02, 3.96, 27.43], [1.98, 5.96, 27.47], [-0.01, 5.96, 28.68], [-5.97, 7.73, 30.23], [1.76, 5.66, 31.29], [-0.01, 7.92, 6.75], [0.0, 9.9, 7.54], [1.98, 7.93, 9.29], [0.0, 7.93, 10.53], [-1.98, 1.98, 10.55], [-3.96, 1.98, 11.81], [1.98, 7.93, 13.4], [0.0, 7.93, 14.75], [-1.98, 1.98, 14.75], [-3.96, 1.98, 16.1], [1.98, 7.93, 17.71], [0.0, 7.93, 18.98], [-1.98, 1.98, 18.98], [-3.96, 1.98, 20.25], [1.98, 7.93, 21.87], [0.0, 7.93, 23.21], [-1.98, 1.98, 23.21], [-3.96, 1.98, 24.56], [1.97, 7.93, 26.17], [0.02, 7.93, 27.44], [-1.99, 1.98, 27.49], [-3.98, 2.0, 28.73], [2.0, 7.84, 30.77], [-1.36, 2.14, 31.73], [-3.02, 2.29, 53.06], [-6.38, 4.18, 53.33], [-4.94, 6.11, 53.73], [-1.86, 4.14, 53.7], [-2.67, 9.38, 51.86], [-3.42, 5.2, 51.94], [0.09, 1.28, 51.71], [-4.83, 2.98, 51.79], [-3.54, 2.38, 49.91], [-6.36, 4.2, 49.86], [-4.81, 6.18, 49.93], [-1.89, 4.02, 49.91], [-2.59, 9.35, 48.08], [-3.39, 5.19, 48.08], [0.13, 1.24, 48.07], [-4.85, 3.01, 48.08], [-3.58, 2.42, 46.22], [-6.36, 4.2, 46.22], [-4.82, 6.2, 46.22], [-1.88, 4.0, 46.22], [-2.59, 9.35, 44.37], [-3.39, 5.19, 44.37], [0.13, 1.24, 44.37], [-4.85, 3.01, 44.37], [-3.58, 2.42, 42.51], [-6.36, 4.2, 42.51], [-4.82, 6.2, 42.51], [-1.88, 4.0, 42.51], [-2.59, 9.35, 40.66], [-3.39, 5.19, 40.66], [0.13, 1.24, 40.66], [-4.85, 3.01, 40.66], [-3.58, 2.42, 38.8], [-6.36, 4.2, 38.8], [-4.82, 6.2, 38.8], [-1.88, 4.0, 38.8], [-2.62, 9.35, 36.88], [-3.41, 5.21, 36.97], [0.17, 1.22, 36.94], [-4.88, 3.01, 36.98], [-3.66, 2.39, 35.1], [-6.31, 4.14, 35.06], [-4.77, 6.09, 35.0], [-1.88, 3.91, 35.18], [-2.24, 9.16, 33.84], [-3.23, 4.84, 33.3], [0.23, 1.36, 33.18], [-4.89, 2.94, 33.25], [-5.0, 8.24, 53.06], [-0.43, 6.17, 53.33], [1.01, 8.09, 53.73], [-3.84, 10.09, 53.7], [-0.69, 3.43, 51.86], [2.53, 7.18, 51.94], [-1.9, 7.22, 51.71], [1.11, 4.96, 51.79], [-5.52, 8.33, 49.91], [-0.42, 6.18, 49.86], [1.14, 8.16, 49.93], [-3.87, 9.97, 49.91], [-0.61, 3.41, 48.08], [2.56, 7.17, 48.08], [-1.85, 7.19, 48.07], [1.1, 4.99, 48.08], [-5.56, 8.36, 46.22], [-0.41, 6.18, 46.22], [1.12, 8.18, 46.22], [-3.86, 9.95, 46.22], [-0.61, 3.41, 44.37], [2.56, 7.17, 44.37], [-1.85, 7.19, 44.37], [1.1, 4.99, 44.37], [-5.56, 8.36, 42.51], [-0.41, 6.18, 42.51], [1.12, 8.18, 42.51], [-3.86, 9.95, 42.51], [-0.61, 3.41, 40.66], [2.56, 7.17, 40.66], [-1.85, 7.19, 40.66], [1.1, 4.99, 40.66], [-5.56, 8.36, 38.8], [-0.41, 6.18, 38.8], [1.12, 8.18, 38.8], [-3.86, 9.95, 38.8], [-0.54, 3.37, 37.02], [2.58, 7.18, 36.99], [-1.86, 7.2, 36.98], [1.11, 4.99, 36.96], [-5.58, 8.2, 35.07], [-0.42, 6.17, 35.11], [1.11, 8.22, 35.14], [-3.95, 10.0, 35.04], [-0.18, 3.44, 33.79], [2.48, 7.38, 33.3], [-2.02, 7.02, 33.43], [1.13, 5.19, 33.37]], "relaxed_positions_A": [[-3.97, 3.95, 6.75], [-3.96, 5.94, 7.54], [-1.98, 3.97, 9.29], [-3.96, 3.96, 10.53], [-1.98, 5.95, 10.55], [-3.96, 5.95, 11.81], [-1.98, 3.96, 13.4], [-3.96, 3.96, 14.75], [-1.98, 5.95, 14.75], [-3.96, 5.95, 16.1], [-1.98, 3.96, 17.71], [-3.96, 3.96, 18.98], [-1.98, 5.95, 18.98], [-3.96, 5.95, 20.25], [-1.98, 3.96, 21.87], [-3.96, 3.96, 23.21], [-1.98, 5.95, 23.21], [-3.96, 5.95, 24.56], [-1.99, 3.96, 26.18], [-3.95, 3.97, 27.45], [-1.99, 5.93, 27.48], [-4.0, 5.96, 28.74], [-2.18, 4.07, 30.96], [-1.74, 6.21, 31.41], [-3.97, 7.92, 6.75], [-3.96, 9.9, 7.54], [-1.98, 7.93, 9.29], [-3.96, 7.93, 10.53], [-1.98, 9.91, 10.55], [-3.96, 9.91, 11.81], [-1.98, 7.93, 13.4], [-3.96, 7.93, 14.75], [-1.98, 9.91, 14.75], [-3.96, 9.91, 16.1], [-1.98, 7.93, 17.71], [-3.96, 7.93, 18.98], [-1.98, 9.91, 18.98], [-3.96, 9.91, 20.25], [-1.98, 7.93, 21.87], [-3.96, 7.93, 23.21], [-1.98, 9.91, 23.21], [-3.96, 9.91, 24.56], [-1.99, 7.92, 26.19], [-3.97, 7.93, 27.42], [-1.97, 9.91, 27.42], [-3.94, 9.89, 28.73], [-1.94, 8.07, 30.23], [-1.82, 9.97, 31.4], [3.96, 7.92, 6.75], [0.0, 1.97, 7.54], [-5.94, 3.97, 9.29], [-7.93, 3.96, 10.53], [-5.95, 5.95, 10.55], [0.0, 1.98, 11.81], [-5.95, 3.96, 13.4], [0.0, 0.0, 14.75], [-5.95, 5.95, 14.75], [0.0, 1.98, 16.1], [-5.95, 3.96, 17.71], [0.0, 0.0, 18.98], [-5.95, 5.95, 18.98], [0.0, 1.98, 20.25], [-5.95, 3.96, 21.87], [0.0, 0.0, 23.21], [-5.95, 5.95, 23.21], [0.0, 1.98, 24.56], [-5.94, 3.95, 26.16], [3.95, 7.91, 27.42], [-5.95, 5.94, 27.4], [0.04, 1.95, 28.67], [-5.98, 3.97, 30.21], [-6.41, 5.84, 31.43], [-0.01, 3.95, 6.75], [0.0, 5.94, 7.54], [-5.94, 7.93, 9.29], [0.0, 3.96, 10.53], [1.98, 5.95, 10.55], [0.0, 5.95, 11.81], [1.98, 3.96, 13.4], [0.0, 3.96, 14.75], [1.98, 5.95, 14.75], [0.0, 5.95, 16.1], [1.98, 3.96, 17.71], [0.0, 3.96, 18.98], [1.98, 5.95, 18.98], [0.0, 5.95, 20.25], [1.98, 3.96, 21.87], [0.0, 3.96, 23.21], [1.98, 5.95, 23.21], [0.0, 5.95, 24.56], [1.98, 3.98, 26.18], [-0.02, 3.96, 27.45], [1.98, 5.96, 27.48], [-0.01, 5.96, 28.68], [-5.97, 7.73, 30.28], [1.77, 5.68, 31.31], [-0.01, 7.92, 6.75], [0.0, 9.9, 7.54], [1.98, 7.93, 9.29], [0.0, 7.93, 10.53], [-1.98, 1.98, 10.55], [-3.96, 1.98, 11.81], [1.98, 7.93, 13.4], [0.0, 7.93, 14.75], [-1.98, 1.98, 14.75], [-3.96, 1.98, 16.1], [1.98, 7.93, 17.71], [0.0, 7.93, 18.98], [-1.98, 1.98, 18.98], [-3.96, 1.98, 20.25], [1.98, 7.93, 21.87], [0.0, 7.93, 23.21], [-1.98, 1.98, 23.21], [-3.96, 1.98, 24.56], [1.98, 7.93, 26.17], [0.02, 7.93, 27.44], [-1.99, 1.98, 27.5], [-3.99, 2.0, 28.72], [2.0, 7.86, 30.82], [-1.39, 2.13, 31.79], [-3.02, 2.3, 53.1], [-6.37, 4.19, 53.37], [-4.93, 6.12, 53.77], [-1.86, 4.15, 53.74], [-2.67, 9.39, 51.9], [-3.42, 5.21, 51.98], [0.09, 1.28, 51.75], [-4.83, 2.99, 51.83], [-3.54, 2.39, 49.95], [-6.36, 4.21, 49.9], [-4.81, 6.18, 49.97], [-1.89, 4.03, 49.95], [-2.59, 9.36, 48.12], [-3.38, 5.2, 48.12], [0.13, 1.25, 48.11], [-4.85, 3.02, 48.12], [-3.58, 2.43, 46.26], [-6.36, 4.21, 46.26], [-4.82, 6.21, 46.26], [-1.88, 4.01, 46.26], [-2.59, 9.36, 44.41], [-3.38, 5.2, 44.41], [0.13, 1.25, 44.41], [-4.85, 3.02, 44.41], [-3.58, 2.43, 42.55], [-6.36, 4.21, 42.55], [-4.82, 6.21, 42.55], [-1.88, 4.01, 42.55], [-2.59, 9.36, 40.7], [-3.38, 5.2, 40.7], [0.13, 1.25, 40.7], [-4.85, 3.02, 40.7], [-3.58, 2.43, 38.84], [-6.36, 4.21, 38.84], [-4.82, 6.21, 38.84], [-1.88, 4.01, 38.84], [-2.62, 9.36, 36.93], [-3.4, 5.21, 37.01], [0.17, 1.23, 36.98], [-4.87, 3.02, 37.02], [-3.67, 2.4, 35.11], [-6.31, 4.15, 35.09], [-4.77, 6.12, 35.06], [-1.87, 3.91, 35.21], [-2.24, 9.18, 33.87], [-3.23, 4.87, 33.35], [0.22, 1.36, 33.23], [-4.89, 2.96, 33.28], [-5.0, 8.25, 53.1], [-0.43, 6.17, 53.37], [1.01, 8.1, 53.77], [-3.84, 10.1, 53.74], [-0.69, 3.44, 51.9], [2.53, 7.19, 51.98], [-1.89, 7.23, 51.75], [1.12, 4.97, 51.83], [-5.52, 8.34, 49.95], [-0.42, 6.19, 49.9], [1.14, 8.17, 49.97], [-3.87, 9.97, 49.95], [-0.6, 3.42, 48.12], [2.56, 7.18, 48.12], [-1.85, 7.2, 48.11], [1.1, 5.0, 48.12], [-5.56, 8.37, 46.26], [-0.41, 6.19, 46.26], [1.12, 8.19, 46.26], [-3.86, 9.96, 46.26], [-0.6, 3.42, 44.41], [2.56, 7.18, 44.41], [-1.85, 7.2, 44.41], [1.1, 5.0, 44.41], [-5.56, 8.37, 42.55], [-0.41, 6.19, 42.55], [1.12, 8.19, 42.55], [-3.86, 9.96, 42.55], [-0.6, 3.42, 40.7], [2.56, 7.18, 40.7], [-1.85, 7.2, 40.7], [1.1, 5.0, 40.7], [-5.56, 8.37, 38.84], [-0.41, 6.19, 38.84], [1.12, 8.19, 38.84], [-3.86, 9.96, 38.84], [-0.53, 3.38, 37.06], [2.59, 7.18, 37.03], [-1.85, 7.2, 37.02], [1.11, 5.0, 37.0], [-5.56, 8.24, 35.1], [-0.41, 6.16, 35.14], [1.1, 8.23, 35.19], [-3.94, 10.02, 35.09], [-0.21, 3.46, 33.77], [2.48, 7.38, 33.34], [-2.01, 7.03, 33.46], [1.14, 5.18, 33.39]], "largest_force_eV_per_A": 0.067}, "notes_on_the_results": {"warnings": ["LaCuOS's bare levels, and so the dipole, are those of its partly filled plane, and may be far from a real surface's. So may the line-up, where the crystals hardly bond.", "In the slab of CuScS₂, the elements' potentials have shifted from the bulk's by amounts that differ by 0.29 eV, and their mean places its edges."]}, "run_times": ["structure search with the learned potential PET-MAD and D3 (216 atoms): 218 s on 16 vCPUs (Intel Xeon).", "r²SCAN+rVV10 potentials and edges of a bulk crystal in our DFT code, 2 runs (4 to 8 atoms): 4 to 6 s each on 16 vCPUs (AMD EPYC).", "HSE06 band edges of a bulk crystal in our DFT code, 2 runs (4 to 8 atoms): 9 to 11 s each on 16 vCPUs (AMD EPYC, Intel Xeon).", "r²SCAN+rVV10 relaxation of a slab in our DFT code, 3 runs (96 to 216 atoms): 51 to 698 s each on 16 vCPUs (AMD EPYC, Intel Xeon).", "r²SCAN+rVV10 single point of a slab in our DFT code (216 atoms): 615 s on 60 vCPUs (Intel Xeon).", "r²SCAN+rVV10 single point of a slab in our DFT code, 2 runs (96 to 120 atoms): 79 s each on 16 vCPUs (AMD EPYC)."]}